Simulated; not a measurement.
{"capacitor": "A film of wurtzite Al₀.₆₇Sc₀.₃₃N (0001), 8 cation planes thick, at the polar bulk's lattice, between Si-ended CoSi₂(111) electrodes, polarised upwards, with one N moved from the film's outermost layer into the electrode at the top face", "model": "It's a periodic stack at 0 K, which starts as one domain with abrupt, coherent interfaces, though the search may move their outermost anions. One slab of the electrode joins the film's top to the next image's bottom, which shorts the capacitor. The cell's area is 82.9 Å², each plane has 9 of the film's cations, and the electrodes are strained onto it. The alloy is one ordered arrangement, with the same composition in every layer, and its rarer cations in zigzag chains of neighbours across the film, so its gap can differ from a random alloy's. Unless a change is named, the film starts stoichiometric, in whole bilayers. Polarisation is counted from the flat, layered form's, so it points to the metal-polar face.", "method": "Plane-wave PAW DFT in VASP 6.6.1 at 520 eV, with 2 irreducible k-points, Gaussian smearing of 0.15 eV and no spin. For each face the learned potential PET-MAD proposed structures, from a basin-hopping search of the registry and the outermost atoms' places, at one orientation of the electrode. Where it found several low ones, they were ranked by three DFT steps each, in a film of 6 cation planes whose middle was held as in the bulk. The whole stack's atoms and its third cell vector were then relaxed in r²SCAN+rVV10, with PET-MAD proposing the steps. Every other method is a single point on that structure. In that relaxed stack PET-MAD tried 9 anions to take and 24 places for the atom. After three DFT steps its best starts had 0.21 eV and 0.00 eV over the one that was relaxed in r²SCAN+rVV10, as a neutral cell. The defect repeats every 83 Å² (1.2×10¹⁴ cm⁻²), with its nearest image 9.8 Å away. A defect can trade electrons with the electrodes, and a charged one is then a sheet of charge, which can cost more than a dilute one would. No atom enters or leaves the cell. Where atoms took each other's sites, the defect is given where it ended. The emptied site is carried with the cation planes beside it. The bands' shifts are those of the electrostatic potential at the cations. A barrier is the distance from the Fermi level to the film's band edge, extrapolated to its outermost cations along the straight line of the electrostatic potential at its middle's atoms, whose slope is the field. In a polar (001) fluorite that line is fitted with a tail from each face, which falls to 31% a plane, so its field is the one that the middle would have without the faces' distortions. r²SCAN+rVV10's edges are those of a crystal that repeats the film's middle, on a Γ-centred mesh and without spin–orbit coupling. A layer's offset is null where it lacks a fifth or more of the bulk's anions.", "known_errors": "These energies have no measured values to be checked against. Faces of nearly the same energy can have very different barriers, and the search can miss a lower one. Between HfO₂, Hf₀.₅Zr₀.₅O₂ and ZrO₂ on one electrode, beyond the usual shift between those films, 30% of the barriers differed by over 0.25 eV (14% of their mean), and the worst by 2.5 eV, which can reverse the change on switching. So such a difference may come from the face that was found, and not from the film or electrode.", "numerical_checks": "The relaxation took 5 DFT points, and left a largest force of 0.023 eV/Å. A single point with spin ended with no moment over 0.05 µB.", "the_film's_bulk": {"lattice": "stress-free", "atoms_in_its_cell": 12, "that_cell's_r²SCAN+rVV10_edges_A": [5.636, 5.657, 4.96], "angles_deg": [90.0, 90.0, 119.9], "gaps_eV": {"r²SCAN+rVV10": 3.28, "PBEsol": 2.8, "LDA": 2.75, "RPBE": 2.94, "TASK": 3.93, "HSE06": 4.2}, "the_polar_phase's_r²SCAN+rVV10_polarisation_across_the_film_uC_per_cm2": 106.3, "its_PBEsol_optical_permittivity": 5.7}, "the_electrodes": {"crystal": "fluorite-type CoSi₂", "face": "Si-ended CoSi₂(111)", "r²SCAN+rVV10_bulk_a_b_c_A": [5.307, 5.307, 5.307], "principal_strains_to_fit_the_film_percent": [-1.2, -1.7], "atomic_planes": 9, "atoms_in_its_first_plane": {"Si": 7}}, "energy_to_make_it_eV": {"r²SCAN+rVV10": 4.63, "PBEsol": 4.0, "LDA": 4.17, "RPBE": 3.7, "the_methods_agree_in_sign": "yes", "PBEsol_on_a_finer_k-mesh": 4.05}, "without_the_defect": {"outcome": "It stays polar, with 101% of the bulk's polarisation across its middle.", "r²SCAN+rVV10_barriers_at_the_bottom_and_top_eV": {"for_electrons": [0.98, 1.15], "for_holes": [2.34, 2.17]}, "r²SCAN+rVV10_upward_field_MV_per_cm": 1.0}, "r²SCAN+rVV10_surroundings": {"the_emptied_site": {"height_above_the_bottom_cation_plane_A": 16.96, "its_nearest_atoms_before_A": "Al 1.89; Al 1.90; Sc 2.12; Sc 2.17; Si 2.90", "and_after_A": "Al 2.01; Al 2.03; Sc 2.21; Sc 2.26; Si 2.61"}, "the_moved_or_added_atom": {"height_above_the_bottom_cation_plane_A": 22.4, "its_nearest_atoms_A": "Si 1.76; Si 1.80; Si 1.83; Co 1.92; Si 2.79; Si 2.79; Co 2.91", "Bader_charge_e": -2.18, "depth_past_the_electrode's_first_plane_of_metal_A": 2.61}, "electrons_that_the_electrode's_own_atoms_gain_at_the_bottom_and_top_by_Bader": [-0.13, -1.35], "cation_planes_from_the_bottom": {"height_A": [0.0, 2.5, 4.99, 7.48, 9.96, 12.45, 14.91, 17.49], "cations'_offset_above_their_layer's_anions_A": [0.48, 0.52, 0.51, 0.51, 0.51, 0.5, 0.5, 0.59], "that_offset_in_the_bulk_A": [0.5, 0.5, 0.5, 0.5, 0.5, 0.5, 0.5, 0.5], "states_at_the_Fermi_level_per_eV_and_cation": [0.012, 0.0012, 0.00016, 6.2e-05, 0.00031, 0.0012, 0.0089, 0.058], "cations'_mean_Bader_charge_e": [2.21, 2.23, 2.23, 2.23, 2.23, 2.23, 2.22, 2.01], "that_offset_without_the_defect_A": [0.49, 0.52, 0.51, 0.51, 0.51, 0.51, 0.5, 0.55], "the_defect's_shift_of_the_bands_against_the_Fermi_level_eV": [-0.07, -0.08, -0.08, -0.1, -0.12, -0.12, -0.13, -0.05]}}, "r²SCAN+rVV10_structure": {"formula": "Al48N72Sc24Si42Co21", "cell_A": [[0.0, 9.81, 0.0], [-8.455, 4.905, 0.0], [-3.632, -0.603, 29.67]], "only_these_atoms_are_printed": "those within 4.5 Å of the defect", "the_emptied_site_x_y_z_A": [-5.89, 9.89, 16.96], "atoms_x_y_z_A": "N -6.78 11.71 14.35; N -3.96 3.19 14.36; N -6.80 8.12 14.38; N -3.99 6.82 14.38; N -3.73 9.89 14.48; N -0.90 4.99 14.58; Sc -5.79 9.91 14.69; Al -5.74 3.35 14.95; Al -0.13 3.29 14.96; Al -2.94 1.73 14.97; Al -5.77 6.67 14.98; Al -0.08 6.67 14.99; Al -2.93 8.25 15.02; N -5.66 3.30 16.81; N -0.10 3.15 16.85; N -2.88 1.82 16.87; N -5.74 6.77 16.87; N -8.42 11.64 16.89; N -2.87 8.15 16.93; Sc -1.04 4.99 17.28; Al -3.87 3.35 17.35; Al -3.93 6.66 17.46; Al -6.80 8.17 17.47; Al -6.62 11.69 17.56; Sc -3.83 9.93 17.74; Si -6.03 9.41 19.52; Si -7.32 13.06 19.69; Si -3.57 2.60 19.83; Co -5.64 11.58 19.87; Si -1.30 5.25 19.96; Co -4.36 8.09 20.22; Co -0.88 7.43 20.25; Co -7.99 8.77 20.42; Co -6.79 5.22 20.45; Si -7.61 10.91 20.74; Si -4.10 10.26 21.02; Si -6.34 7.35 21.15; Si -0.39 9.48 21.25; Si -2.79 6.71 21.30; Si -5.28 3.76 21.31; Si -1.54 3.21 21.36; N -7.57 11.48 22.40; Si -7.94 8.73 22.70; Si -0.70 7.41 22.75; Si -6.81 5.19 22.77; Si -5.85 11.70 22.89; Co -4.10 10.29 23.25; Co -6.30 7.31 23.40; Co -0.42 9.45 23.57; Co -2.83 6.77 23.62; Co -1.42 3.32 23.76; Co -5.32 3.82 23.91; Si -3.50 2.47 24.09; Si -5.93 9.39 24.10; Co -7.74 10.67 24.13; Si -1.40 5.46 24.69; Si -7.44 13.02 24.73; Co -6.34 9.72 26.24; Si -8.03 11.15 26.32"}, "notes_on_the_results": {"doubts": ["In this stack, the bottom electrode's plane 3, counted from the film, slid over the next by 0.3 Å, out of its crystal's stacking.", "In this stack, the bottom electrode's plane 2, counted from the film, rearranged, with atoms 0.4 Å (rms) from its crystal's sites.", "In the capacitor that it's compared with, the bottom electrode's plane 3, counted from the film, slid over the next by 0.3 Å, out of its crystal's stacking.", "At one face or both, the electrode's atoms moved by a median of up to 0.4 Å against the film, so the energy includes its sliding or rearranging."]}, "run_times": ["r²SCAN+rVV10 relaxation of the film's bulk crystal in VASP (12 atoms): 1,844 s on 32 vCPUs (AMD EPYC).", "r²SCAN+rVV10, PBEsol, LDA, RPBE, TASK band edges of the film's bulk crystal in VASP (12 atoms): 82 s on 32 vCPUs (Intel Xeon).", "HSE06 band edges of the film's bulk crystal in VASP (12 atoms): 927 s on 32 vCPUs (AMD EPYC).", "r²SCAN+rVV10 Berry phases and PBEsol optical permittivity of the film's bulk crystal in VASP (12 atoms): 672 s on 32 vCPUs (AMD EPYC).", "r²SCAN+rVV10 relaxation of an electrode's bulk crystal in VASP (12 atoms): 708 s on 16 vCPUs (AMD EPYC).", "search for an interface's structure with the learned potential PET-MAD, 2 runs (135 atoms): 779 to 955 s each on 32 vCPUs (AMD EPYC).", "first relaxation of a capacitor with the learned potential PET-MAD, 8 runs (171 to 207 atoms): 20 to 37 s each on 8 vCPUs (AMD EPYC, Intel Xeon).", "r²SCAN+rVV10 relaxation of a capacitor in VASP, with steps from PET-MAD, 11 runs (171 to 207 atoms): 1,926 to 5,567 s each on 32 vCPUs (AMD EPYC, Intel Xeon).", "search for a defect's site with the learned potential PET-MAD, 2 runs (207 atoms): 362 to 406 s each on 32 vCPUs (Intel Xeon).", "r²SCAN+rVV10 single point of a capacitor in VASP, with Bader charges by critic2, 2 runs (207 atoms): 1,319 to 1,871 s each on 32 vCPUs (AMD EPYC, Intel Xeon).", "PBEsol, LDA, RPBE single points of a capacitor in VASP, 2 runs (207 atoms): 1,402 to 1,441 s each on 32 vCPUs (AMD EPYC).", "PBEsol single point of a capacitor in VASP, 2 runs (207 atoms): 937 to 2,015 s each on 32 vCPUs (AMD EPYC, Intel Xeon).", "r²SCAN+rVV10 single point of a capacitor with spin in VASP, 2 runs (207 atoms): 2,316 to 2,725 s each on 32 vCPUs (Intel Xeon).", "single points of a capacitor in VASP, with no result: 2,444 s on 32 vCPUs (AMD EPYC).", "r²SCAN+rVV10 band edges and Berry phase of a crystal that repeats the film's middle in VASP (12 atoms): 71 s on 32 vCPUs (Intel Xeon)."]}